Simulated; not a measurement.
{"film": "amorphous In–Sn oxide (In:Sn = 1:1)", "atoms_in_a_cell": {"In": 28, "Sn": 28, "O": 98}, "method": "Plane-wave PAW calculations in our DFT code, on periodic amorphous cells of 52 to 72 metal atoms, which a learned potential quenched and r²SCAN relaxed. The other methods are single points there, and the nuclei are at rest. DD-PBE0 has 1/ε∞ of exact exchange, and HISS is a double range-separated hybrid. DD-RSH-CAM has Thomas and Fermi's range here, counting any filled outer d shells, which isn't fitted to ε(q) as the published method's is. In the gaps that share is 0.252 and that range 1.28 Å⁻¹, while for ε∞ DD-PBE0's share is 1.11 over r²SCAN's ε∞ of the cell. The structures are from the one k-point (¼, ¼, ¼), and the levels and masses from a 2×2×2 mesh that includes Γ. Permittivities are by perturbation theory, with the field on a shifted 2×2×2 mesh in r²SCAN, and at that one k-point in DD-PBE0, which lowered a hybrid's ε∞ by 1% in a cell of InGaZnO₄. The middle of the smooth cutoff is at 540 eV, or 510 in the hybrids and 570 in TASK, and the ageing's trials were at 330.", "film's_making": "The film is modelled by 6 cubic and periodic cells of 154 atoms, with no surface and no hydrogen of their own. They're fully oxidised (In at +3, Sn at +4), so no cation dopes them, and they have no carriers. A learned potential cooled each from a melt, at 30 K/ps from 1,900 to 700 K, at no pressure. Its cations began mixed at random, and cells so small can't show whether they would separate. 1 more of this film's cells was dropped for beginning to crystallise. r²SCAN relaxed the cells to zero pressure, though a cube keeps a shear stress, mostly of 1 to 2 GPa, and aged them: it put a vacancy (neutral, and +2) or a proton at each O, or a hydride beside each metal atom, relaxed, undid that and relaxed again, and kept forms that were over 0.04 eV lower with no O–O or metal–metal bond. A wider search can still find lower ones. A sputtered or ALD film isn't made so, and its structure may differ.", "definitions": "The gap is from the highest filled level to the lowest empty one. The former is a localised tail state, so it isn't a Tauc gap. An edge's zero is the electrostatic potential within 0.5 Å of the O nuclei, less the free atom's, as a mean. It depends on the PAW datasets, so only changes between films in one method mean anything. Those aren't band offsets, since the zero moves with O's neighbours, as a core level does. The mass is the mean of three at the conduction band's minimum, with no carriers. The ions' part is harmonic and at fixed strain, and one soft mode can raise it greatly, so a film's is its cells' median. A metal atom is bonded to each O within 2.65 Å for In and 2.6 Å for Sn. The number of atoms that a state is spread over is the inverse of the sum of their shares' squares. Bragg strength is the mean of the three largest |⟨exp(ik·r)⟩|², and crystal-like atoms are counted by Steinhardt's q₆, each for the more ordered of the cations and the anions. A cell that passed 0.35 or 25% was dropped.", "known_errors": "The following tests are of the same methods in amorphous In–Ga–Zn oxides, and not in this film. In one cell of InGaZnO₄, Γ alone gave gaps within 0.05 eV (1.1%) of this mesh's in r²SCAN, TASK, HSE06, PBE0, DD-RSH-CAM and G₀W₀, and finer meshes raised r²SCAN's ε∞ by 0.4%. G₀W₀'s gap there, at Γ, was 21% wider from HSE06 than from r²SCAN. Before any ageing, eight cells of InGaZnO₄ that were three times as large had mean gaps at Γ 11 ± 4% narrower in r²SCAN and 7 ± 2% in HSE06 than eight of 168 atoms (with standard errors). So the gap isn't converged in size, probably since a larger cell holds a deeper tail state. In r²SCAN those cells were 1.3 ± 0.8% denser, and their mean bonds 0.1 to 0.2% longer. For ten cells drawn at random across the films, r²SCAN in VASP (at 600 eV, with its own PAW datasets) gave gaps at Γ 1.2 to 2.7% narrower than our DFT code's, and pressures of 0.8 to 1.1 GPa, which our DFT code's stiffnesses turn into 0.8 to 1.2% more volume. With harder datasets, at 750 eV and Γ alone, one of them had −0.6 GPa.", "lab_check": "Measured amorphous oxides with Sn, Si or Mg were compared with the nearest of our films, or with a mean of two. Films with W, Al, Hf or any other added cation weren't checked, nor were any masses, edges or permittivities. Four densities, of In–Si and In–Sn oxides, were 7.2% off in r²SCAN (root mean square), and their changes by 60% of the measured ones, which misses our bars of 5 and 50%. In–Si's three were 5 to 9% too high and In–Sn's 4% too low, but they were measured in different ways. With no bar set, ours were 16 and 21% denser than an ALD Sn–Zn oxide and SnO₂ from solution. The peaks of nine In–O, Sn–O and Zn–O bond lengths were 0.8% off (root mean square), within our bar of 2%. Against six measured gaps of oxides with Sn or Mg, HSE06's were 17 to 45% too narrow (31% on average), which misses our bar of 15%, r²SCAN's 63% and TASK's 36%, while DD-RSH-CAM's were on average 18% too wide. HISS's and DD-PBE0's were 12 and 15% off, either way (root mean squares). No method gave the changes from film to film better than guessing none, though the papers' ways of reading a gap differ by about as much as their films do. A measured gap is an extrapolated onset, which leaves out the tail states that set these.", "cell": 1, "structure_in_r²SCAN": {"cube's_side_Å": 12.6706, "positions_Å": ["In 1.932 3.903 0.322", "In 2.049 5.896 10.222", "In 9.820 5.320 4.927", "In 8.678 1.765 0.621", "In 2.149 2.126 3.762", "In 3.431 10.780 6.247", "In 6.996 11.578 1.066", "In 0.520 8.199 3.041", "In 9.923 8.009 1.315", "In 4.144 3.278 10.704", "In 12.578 6.648 0.152", "In 7.765 4.087 10.828", "In 7.508 7.361 4.258", "In 9.388 6.888 10.824", "In 4.266 5.004 7.919", "In 4.098 1.700 7.111", "In 6.427 0.832 10.944", "In 4.800 1.580 1.097", "In 10.785 4.065 12.103", "In 1.077 0.295 7.582", "In 0.637 10.331 0.349", "In 5.629 6.969 10.608", "In 0.573 4.253 6.610", "In 9.675 10.454 8.362", "In 2.498 0.254 11.586", "In 9.892 9.460 4.635", "In 5.469 3.449 4.632", "In 9.841 1.029 9.406", "Sn 3.369 11.503 2.332", "Sn 5.506 8.534 7.229", "Sn 6.595 11.187 4.474", "Sn 0.462 11.223 4.217", "Sn 7.695 6.297 7.780", "Sn 8.370 1.276 3.982", "Sn 12.361 4.307 2.838", "Sn 0.703 2.677 9.548", "Sn 2.519 5.744 3.870", "Sn 12.490 8.301 9.685", "Sn 10.300 4.528 8.237", "Sn 12.472 11.570 9.963", "Sn 2.050 7.288 7.223", "Sn 4.745 10.245 12.240", "Sn 4.580 4.706 1.926", "Sn 6.551 10.446 9.688", "Sn 9.657 10.104 11.576", "Sn 3.030 7.647 0.507", "Sn 8.226 4.675 2.123", "Sn 2.795 9.879 9.742", "Sn 7.398 3.235 7.172", "Sn 6.579 7.496 1.093", "Sn 12.392 1.358 0.172", "Sn 10.421 11.325 1.829", "Sn 6.987 12.382 7.260", "Sn 11.467 1.032 3.372", "Sn 4.239 8.755 3.564", "Sn 12.464 9.530 6.739", "O 12.212 4.130 8.711", "O 0.490 10.236 2.471", "O 7.320 2.537 5.200", "O 2.278 11.551 0.641", "O 8.556 1.552 10.963", "O 2.121 6.023 12.334", "O 3.412 0.836 2.564", "O 7.811 5.210 4.014", "O 8.734 8.468 12.350", "O 12.625 7.687 7.690", "O 1.771 5.871 5.748", "O 11.898 0.535 8.830", "O 6.160 2.899 10.750", "O 11.986 12.600 1.550", "O 4.977 7.185 12.599", "O 8.814 12.335 8.155", "O 10.665 8.542 10.496", "O 6.465 11.379 11.535", "O 6.768 0.997 0.434", "O 9.596 9.687 2.594", "O 7.695 9.558 4.603", "O 9.246 2.717 8.114", "O 4.705 9.182 5.502", "O 9.773 4.500 10.280", "O 12.596 4.566 0.743", "O 1.990 3.797 10.723", "O 5.005 10.646 3.356", "O 0.647 3.581 4.547", "O 2.484 3.940 2.521", "O 2.522 10.964 4.168", "O 0.281 12.342 11.742", "O 12.268 9.221 4.733", "O 10.198 1.863 4.623", "O 12.057 2.514 11.079", "O 4.055 3.719 0.225", "O 10.455 11.561 10.378", "O 11.827 10.057 8.643", "O 6.387 5.389 1.395", "O 9.549 7.381 4.726", "O 4.159 9.852 8.177", "O 0.692 6.018 3.147", "O 4.083 7.036 7.285", "O 6.297 9.488 0.776", "O 8.294 6.915 1.981", "O 1.799 1.034 9.736", "O 2.515 7.837 3.989", "O 2.053 5.441 8.176", "O 9.502 6.505 8.624", "O 3.907 3.071 8.607", "O 3.673 2.483 5.228", "O 6.152 12.319 9.133", "O 1.133 8.246 0.827", "O 5.849 7.716 3.020", "O 8.154 2.689 2.497", "O 8.637 4.851 6.676", "O 7.444 6.179 11.240", "O 0.600 9.807 10.884", "O 6.466 7.537 8.771", "O 11.173 10.038 0.340", "O 3.444 6.386 2.008", "O 1.640 1.829 0.188", "O 5.446 11.850 6.002", "O 3.575 9.289 1.709", "O 7.092 4.622 8.757", "O 4.237 5.525 10.042", "O 1.857 9.197 6.586", "O 8.652 4.000 0.218", "O 12.532 2.383 2.288", "O 4.309 1.304 11.682", "O 5.427 9.111 10.587", "O 10.384 9.743 6.591", "O 6.897 10.123 7.679", "O 2.972 0.022 6.853", "O 11.128 11.638 3.847", "O 5.701 4.264 6.564", "O 10.399 4.680 3.005", "O 3.151 9.024 11.705", "O 2.029 8.045 9.283", "O 4.841 11.806 0.918", "O 0.292 11.446 6.243", "O 8.970 11.463 0.330", "O 1.160 2.420 7.507", "O 10.535 6.172 12.425", "O 7.997 12.407 5.444", "O 3.699 11.330 10.783", "O 6.854 7.290 6.264", "O 0.663 0.590 4.134", "O 10.644 2.236 0.460", "O 4.451 5.198 3.999", "O 5.364 2.982 2.576", "O 6.261 1.600 7.487", "O 11.643 7.334 1.970", "O 11.224 4.871 6.417", "O 7.043 12.497 3.016", "O 9.560 0.471 2.384", "O 8.436 9.847 9.930", "O 1.506 11.196 8.871", "O 0.078 6.600 10.659"], "greatest_shear_stress_from_being_held_cubic_GPa": 2.3}, "network_in_r²SCAN": {"percent_of_atoms_by_their_number_of_bonds": {"In": {"4": 4, "5": 29, "6": 68}, "Sn": {"5": 25, "6": 75}, "O": {"2": 1, "3": 72, "4": 27}}, "bonds'_quartiles_Å": {"In–O": [2.11, 2.162, 2.238], "Sn–O": [2.022, 2.066, 2.107]}, "percent_of_linked_polyhedra_that_share": {"a corner": 68, "an edge": 31, "a face": 1}, "radius_of_a_cell's_widest_void_to_the_nuclei_Å": 2.6, "Bragg_strength": 0.22, "percent_of_crystal-like_atoms": 4, "mean_Bader_charges_e": {"In": 1.97, "Sn": 2.54, "O": -1.29}}, "edge_states_in_HSE06": {"highest_filled": {"atoms_that_it_is_spread_over": 6, "percent_on": {"In": 2, "Sn": 2, "O": 96}}, "lowest_empty": {"atoms_that_it_is_spread_over": 140, "percent_on": {"In": 24, "Sn": 22, "O": 54}}}, "warnings_on_these_values": ["permittivities: soft_polar_mode", "DD-PBE0's ε∞: coarse_field_mesh"], "values": {"gap, in eV": {"r²SCAN": 1.35, "TASK": 2.25, "HSE06": 2.33, "HISS": 3.32, "DD-PBE0": 3.05, "DD-RSH-CAM": 3.78}, "valence edge against a reference at the O atoms, in eV": {"r²SCAN": -10.49, "TASK": -11.03, "HSE06": -11.22, "HISS": -12.29, "DD-PBE0": -11.65, "DD-RSH-CAM": -12.39}, "conduction edge against a reference at the O atoms, in eV": {"r²SCAN": -9.14, "TASK": -8.78, "HSE06": -8.89, "HISS": -8.96, "DD-PBE0": -8.6, "DD-RSH-CAM": -8.6}, "electron's effective mass, in m₀": {"r²SCAN": 0.207, "TASK": 0.253, "HSE06": 0.224}, "optical permittivity ε∞": {"r²SCAN": 4.32, "DD-PBE0": 3.91}, "ions' part of the static permittivity": {"r²SCAN": 10.8}, "density, in g/cm³": {"r²SCAN": 6.62}, "mean In–O bond, in Å": {"r²SCAN": 2.188}, "mean Sn–O bond, in Å": {"r²SCAN": 2.08}, "mean number of bonds of In": {"r²SCAN": 5.64}, "mean number of bonds of Sn": {"r²SCAN": 5.75}, "mean number of bonds of O": {"r²SCAN": 3.26}}, "ageing_in_r²SCAN": {"trials": 694, "distinct_lower_forms_found,_summed_over_their_rounds": 5, "lower_forms_taken": 1, "each_cell's_fall_in_energy_eV": [0.39], "like_trials_afterwards_at_random_sites": 24, "falls_of_over_0.04_eV_in_those": []}, "note_on_the_runs": "A run of the ageing, or of its test, holds up to about 50 relaxations, of which only the longest gives the steps and atoms below. A figure in a warning there is one run's.", "run_times": ["anneals by molecular dynamics, and relaxations with a learned potential, and not DFT, 3 runs (154 atoms): 104 to 937 s each on one shared H100.", "r²SCAN relaxation of the atoms and the volume, in our DFT code, 2 runs (154 atoms): 45 to 64 s each on 16 vCPUs (AMD EPYC).", "rough r²SCAN relaxations that age the cell, in our DFT code, 232 runs (153 to 155 atoms): 172 to 1,629 s each on 8 vCPUs (AMD EPYC, Intel Xeon).", "r²SCAN relaxations of the ageing's lower forms, in our DFT code (154 atoms): 91 s on 16 vCPUs (AMD EPYC).", "permittivities by perturbation theory, in r²SCAN and then DD-PBE0, in our DFT code (154 atoms): 70 s on one H100.", "single points in r²SCAN, TASK, HSE06, HISS, DD-PBE0, DD-RSH-CAM, with the search for lower states, in our DFT code (154 atoms): 165 s on one H100.", "effective masses by perturbation theory, in r²SCAN, TASK and HSE06, in our DFT code (154 atoms): 20 s on one H100.", "r²SCAN relaxations that test the cell's ageing, in our DFT code (153 atoms): 1,943 s on 16 vCPUs (Intel Xeon)."]}